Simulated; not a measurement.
{"series": "Thermal ALD from Ir(EtCp)(cod) and O2 and then H2", "what_changes": "the film or its face", "about": "These values are gathered from the members' own records, and the series may have further members that aren't given here. A pair of members is compared in the methods that have both. The methods disagree on it if two put it in opposite orders, each by more than any stated margin, and it's otherwise too close to tell if one is within that margin. Signs are counted likewise. A percentage is null where the mean size is within the margin. Agreement between methods doesn't show that they're right.", "quantities": [{"quantity": "the lowest temperature at which the film grows, limited or not, in K", "methods_and_checks": ["Our own mean-field simulations of thermal ALD on one face of the film, every 25 °C from 50 to 650 °C, with rate constants from plane-wave DFT: rev-vdW-DF2's structures and vibrations, and each functional's single points. Doses are 10 Pa of the precursor for 2 s and 100 Pa of each co-reactant for 10 s. optB88-vdW is close kin to rev-vdW-DF2, and RPBE has no dispersion, which can give a molecule a false barrier to landing. The model has only the film's own surface and buries free carbon only where a quantity says so, so it can miss the decomposition that ends a real window. It assumes that by-products never return, so that an uphill cycle can run, that a dose of Si or B limits itself, and that just one layer of a compound film can react in a cycle, and mixes freely. It also assumes that H and a co-reactant's own species don't crowd the precursor's, though in DFT's layers they do. Many windows rest on that, so a note gives rev-vdW-DF2's value with shared crowding where it differs. Each cycle has its own list of steps, whose choice can change a carbon-bearing precursor's growth hundreds of times, and decide whether there is any. A full layer can jam, since a step's products need their whole size in it, which can give a false lack of growth. Growth can be very sensitive to those sizes: making one residue 7% smaller cut one cycle's a hundredfold, and giving fragments that differ only in H their own sizes, in place of one, moved some onsets by over 200 K, in several functionals alike. Growth counts as the film's where it's near its composition, the precursor doesn't go on depositing with its residues, and no one foreign solid stays favoured, with over one atom a nm² of its foreign elements on the face, through all the doses (in unlimited growth, the precursor's) of the last cycle, or of most of the last ones where they swing. One usually is after some dose, so a real film may be impure. Growth doesn't count as self-limited where a longer dose of the precursor, or of a co-reactant with Al or Zn, was found to raise the deposit steeply, to several layers. All four functionals put every checked deposition from a halide, a carbonyl or RuO4 too far uphill, by about half of its enthalpy's mean size, so a lack of growth, or etching, may be false even where they agree. This model missed our pass mark against published processes (70% of each outcome right, and temperatures within 50 K, better than guessing their median and 75% in order). So did an earlier version, whose cases guided its changes. It ran at its own doses, on flat faces, and is fitted to no case, but wasn't built blind to any. Growth counted, self-limited or not, at any temperature that the paper tried, unless one foreign solid stayed favoured. The figures are rev-vdW-DF2's. Its new cases are too few for a pass. Of 6 processes that grew the metal, it grew it in 3, but all of those are just old cases with one more dose. In 6 that grew an oxide or a nitride, it grew no metal, but nothing else either. For 7 precursors, its temperatures of decomposition were a mean 219 K from the published ones (42% of the absolute temperature; +162 K with its sign), or 120 K (23%; +40 K) if their carbon can become graphite, against 85 K for guessing their median. Many of the published ones are only upper bounds, and one is disputed. On the old cases, which are no test of the changes, it grew the metal in 19 of the 24 that did (RPBE in 4, and rev-vdW-DF2 in 2 if every adsorbate crowds every other), and wrongly in 3 of the 11 that didn't. It was off by 78 K (16%; +58 K) in 18 lowest reported temperatures of growth, against 47 K for guessing, and by 267 K (50%; +255 K) in 8 of decomposition, or 126 K (24%; +37 K) with graphite, against 86 K. Temperatures outside 50 to 650 °C count as those ends, and without graphite 9 of the 15 precursors didn't decompose below 650 °C. Most of the processes that grew the metal burn the ligands of Ru, Rh or Ir, and none confirms the model's growth from a chloride, or of a silicide or an aluminide. The model also missed our pass mark on published processes for Co, Cu, Ni, Pt, W and four nitrides, with no silicide or aluminide among them. They were listed beforehand, but the model was then changed after runs on closely related cycles, and a few weren't calculated. In rev-vdW-DF2 it grew the metal in 13 of 15 that did (7 if every adsorbate crowds every other, and 4 in RPBE), though two of those were only a Cu precursor's own decomposition. The count stayed at 13 until more of nitrogen's steps were added, which made it 14, but that came after these results had been seen, so the gain is no test. It grew the metal in just 2 of 12 more that had been set aside as poorer tests. It grew a conducting nitride in 2 of 10 that did, and only from 450 °C. Of 28 that gave an oxide, another nitride or nothing, it wrongly grew the conductor in 11 (4 with that crowding), and nothing in 14. With O₂ or O₃ as the only co-reactant, all 12 processes of Co, Cu, Ni and W really gave oxides, but it gave the metal in 7. It was off by a mean 122 K (23% of the absolute temperature; +89 K with its sign) in 11 lowest reported temperatures of growth, most of all on the nitrides, against 79 K for guessing their median. In 11 temperatures of decomposition, many only bounds and none on Cu or Ni, it was off by 264 K (51%; +264 K), or 135 K (26%; +84 K) with graphite, against 66 K. Those figures count as 650 °C the 2 that didn't grow below that, and the 7 that didn't decompose (1 with graphite)."], "members": [{"member": "Ir(100)", "note": "None up to 923 K in RPBE. With shared crowding, 523 K. At 275 °C rev-vdW-DF2 favours solid C after Ir(EtCp)(cod), by 0.84 eV an atom; and IrO2 after O2, by 0.44 eV an atom. The model keeps such atoms on top, for another dose to remove, so a real film may be less pure, or that solid. The precursor's carbon has no sink in the model's main runs, so any that stays shuts the face, and limits the growth by assumption. A lack of deposition by the precursor alone, or a window's upper end, is therefore no sign that it's stable. In the other limit, if its carbon can also become graphite with no barrier, which may be too easy, the precursor alone first goes on depositing at 325 °C in rev-vdW-DF2. Only bare C atoms and chains become graphite, so any other fragments can jam the face, and delay that by over 100 K. IrO2 or IrO3 leaves as fast as its vapour pressure in the model allows at 325 to 650 °C in rev-vdW-DF2; 500 to 650 °C in r²SCAN+rVV10; 350 to 650 °C in optB88-vdW. That rate is an upper bound, and the pressure can be several powers of ten off, so any etching, onset or end of growth there is unsure. Up to 400 °C the film is etched as IrO3 in only some functionals (375 to 400 °C in rev-vdW-DF2; 400 °C in optB88-vdW; 50 to 400 °C in RPBE), so that may be their error. At 50 °C that gas's vapour pressure is about 1e-21 Pa in rev-vdW-DF2, 1e-30 Pa in r²SCAN+rVV10, 1e-22 Pa in optB88-vdW and 1e2 Pa in RPBE.", "rev-vdW-DF2": 473.0, "r²SCAN+rVV10": 523.0, "optB88-vdW": 498.0}, {"member": "Ir(111)", "note": "None up to 923 K in RPBE. With shared crowding, none. The cycles already deposit from 548 K in optB88-vdW (solid C), and only the favouring of that solid keeps this from counting. How much of it would form wasn't calculated. At 325 °C rev-vdW-DF2 favours solid C after Ir(EtCp)(cod), by 0.68 eV an atom; and IrO2 after O2, by 0.39 eV an atom. The model keeps such atoms on top, for another dose to remove, so a real film may be less pure, or that solid. The precursor's carbon has no sink in the model's main runs, so any that stays shuts the face, and limits the growth by assumption. A lack of deposition by the precursor alone, or a window's upper end, is therefore no sign that it's stable. In the other limit, if its carbon can also become graphite with no barrier, which may be too easy, the precursor alone first goes on depositing at 350 °C in rev-vdW-DF2. Only bare C atoms and chains become graphite, so any other fragments can jam the face, and delay that by over 100 K. IrO2 or IrO3 leaves as fast as its vapour pressure in the model allows at 325 to 650 °C in rev-vdW-DF2; 500 to 650 °C in r²SCAN+rVV10; 350 to 650 °C in optB88-vdW. That rate is an upper bound, and the pressure can be several powers of ten off, so any etching, onset or end of growth there is unsure. At 275 °C in rev-vdW-DF2 the cycles don't settle, but swing, and their mean is given. Such swings need the model's uniform layer, and may not be real. Up to 400 °C the film is etched as IrO3 in only some functionals (375 to 400 °C in rev-vdW-DF2; 400 °C in optB88-vdW; 50 to 400 °C in RPBE), so that may be their error. At 50 °C that gas's vapour pressure is about 1e-21 Pa in rev-vdW-DF2, 1e-30 Pa in r²SCAN+rVV10, 1e-22 Pa in optB88-vdW and 1e2 Pa in RPBE.", "rev-vdW-DF2": 573.0, "r²SCAN+rVV10": 598.0, "optB88-vdW": 573.0}, {"member": "Ir(211)", "note": "None up to 923 K in RPBE. With shared crowding, none. At 350 °C rev-vdW-DF2 favours solid C after Ir(EtCp)(cod), by 0.72 eV an atom; and IrO2 after O2, by 0.38 eV an atom. The model keeps such atoms on top, for another dose to remove, so a real film may be less pure, or that solid. In the model all sites are alike, and each fragment and top has the best place that was found, so on this face every site can act as the step's edge, and the terraces have no paths of their own. As the precursor lands, a ligand already lets go of much of its hold on the metal, so its binding includes that, and its first barriers aren't those of the whole molecule. Whether a search finds such a form is partly chance, and can make similar precursors' binding differ by over 2 eV. The precursor's carbon has no sink in the model's main runs, so any that stays shuts the face, and limits the growth by assumption. A lack of deposition by the precursor alone, or a window's upper end, is therefore no sign that it's stable. In the other limit, if its carbon can also become graphite with no barrier, which may be too easy, the precursor alone first goes on depositing at 375 °C in rev-vdW-DF2. Only bare C atoms and chains become graphite, so any other fragments can jam the face, and delay that by over 100 K. IrO2 or IrO3 leaves as fast as its vapour pressure in the model allows at 325 to 650 °C in rev-vdW-DF2; 500 to 650 °C in r²SCAN+rVV10; 325 to 650 °C in optB88-vdW. That rate is an upper bound, and the pressure can be several powers of ten off, so any etching, onset or end of growth there is unsure. At 325 °C in r²SCAN+rVV10; 350 °C in optB88-vdW the cycles don't settle, but swing, and their mean is given. Such swings need the model's uniform layer, and may not be real. Up to 400 °C the film is etched as IrO3 in only some functionals (375 to 400 °C in rev-vdW-DF2; 400 °C in optB88-vdW; 100 to 400 °C in RPBE), so that may be their error. At 100 °C that gas's vapour pressure is about 1e-16 Pa in rev-vdW-DF2, 1e-25 Pa in r²SCAN+rVV10, 1e-17 Pa in optB88-vdW and 1e3 Pa in RPBE.", "rev-vdW-DF2": 598.0, "r²SCAN+rVV10": 623.0, "optB88-vdW": 623.0}], "agreement": {"margin": 25.0, "all methods": {"on_each_member's_sign": {"agree": 3, "disagree": 0}, "on_each_pair's_order": {"agree": 2, "disagree": 0, "too_close_to_tell": 1}}, "r²SCAN+rVV10 against rev-vdW-DF2": {"on_each_member's_sign": {"agree": 3, "disagree": 0}, "on_each_pair's_order": {"agree": 2, "disagree": 0, "too_close_to_tell": 1}, "mean_difference": 33.3, "mean_absolute_difference_as_percent_of_the_mean_size": 6.1, "mean_absolute_difference_in_changes_between_members_as_percent_of_their_mean_size": 20.0}, "optB88-vdW against rev-vdW-DF2": {"on_each_member's_sign": {"agree": 3, "disagree": 0}, "on_each_pair's_order": {"agree": 2, "disagree": 0, "too_close_to_tell": 1}, "mean_difference": 16.7, "mean_absolute_difference_as_percent_of_the_mean_size": 3.0, "mean_absolute_difference_in_changes_between_members_as_percent_of_their_mean_size": 20.0}}}, {"quantity": "the lowest temperature at which one dose of the precursor by itself leaves a C atom a nm² in broken ligands, in K", "methods_and_checks": ["Our own mean-field simulations of thermal ALD on one face of the film, every 25 °C from 50 to 650 °C, with rate constants from plane-wave DFT: rev-vdW-DF2's structures and vibrations, and each functional's single points. Doses are 10 Pa of the precursor for 2 s and 100 Pa of each co-reactant for 10 s. optB88-vdW is close kin to rev-vdW-DF2, and RPBE has no dispersion, which can give a molecule a false barrier to landing. The model has only the film's own surface and buries free carbon only where a quantity says so, so it can miss the decomposition that ends a real window. It assumes that by-products never return, so that an uphill cycle can run, that a dose of Si or B limits itself, and that just one layer of a compound film can react in a cycle, and mixes freely. It also assumes that H and a co-reactant's own species don't crowd the precursor's, though in DFT's layers they do. Many windows rest on that, so a note gives rev-vdW-DF2's value with shared crowding where it differs. Each cycle has its own list of steps, whose choice can change a carbon-bearing precursor's growth hundreds of times, and decide whether there is any. A full layer can jam, since a step's products need their whole size in it, which can give a false lack of growth. Growth can be very sensitive to those sizes: making one residue 7% smaller cut one cycle's a hundredfold, and giving fragments that differ only in H their own sizes, in place of one, moved some onsets by over 200 K, in several functionals alike. Growth counts as the film's where it's near its composition, the precursor doesn't go on depositing with its residues, and no one foreign solid stays favoured, with over one atom a nm² of its foreign elements on the face, through all the doses (in unlimited growth, the precursor's) of the last cycle, or of most of the last ones where they swing. One usually is after some dose, so a real film may be impure. Growth doesn't count as self-limited where a longer dose of the precursor, or of a co-reactant with Al or Zn, was found to raise the deposit steeply, to several layers. All four functionals put every checked deposition from a halide, a carbonyl or RuO4 too far uphill, by about half of its enthalpy's mean size, so a lack of growth, or etching, may be false even where they agree. This model missed our pass mark against published processes (70% of each outcome right, and temperatures within 50 K, better than guessing their median and 75% in order). So did an earlier version, whose cases guided its changes. It ran at its own doses, on flat faces, and is fitted to no case, but wasn't built blind to any. Growth counted, self-limited or not, at any temperature that the paper tried, unless one foreign solid stayed favoured. The figures are rev-vdW-DF2's. Its new cases are too few for a pass. Of 6 processes that grew the metal, it grew it in 3, but all of those are just old cases with one more dose. In 6 that grew an oxide or a nitride, it grew no metal, but nothing else either. For 7 precursors, its temperatures of decomposition were a mean 219 K from the published ones (42% of the absolute temperature; +162 K with its sign), or 120 K (23%; +40 K) if their carbon can become graphite, against 85 K for guessing their median. Many of the published ones are only upper bounds, and one is disputed. On the old cases, which are no test of the changes, it grew the metal in 19 of the 24 that did (RPBE in 4, and rev-vdW-DF2 in 2 if every adsorbate crowds every other), and wrongly in 3 of the 11 that didn't. It was off by 78 K (16%; +58 K) in 18 lowest reported temperatures of growth, against 47 K for guessing, and by 267 K (50%; +255 K) in 8 of decomposition, or 126 K (24%; +37 K) with graphite, against 86 K. Temperatures outside 50 to 650 °C count as those ends, and without graphite 9 of the 15 precursors didn't decompose below 650 °C. Most of the processes that grew the metal burn the ligands of Ru, Rh or Ir, and none confirms the model's growth from a chloride, or of a silicide or an aluminide. The model also missed our pass mark on published processes for Co, Cu, Ni, Pt, W and four nitrides, with no silicide or aluminide among them. They were listed beforehand, but the model was then changed after runs on closely related cycles, and a few weren't calculated. In rev-vdW-DF2 it grew the metal in 13 of 15 that did (7 if every adsorbate crowds every other, and 4 in RPBE), though two of those were only a Cu precursor's own decomposition. The count stayed at 13 until more of nitrogen's steps were added, which made it 14, but that came after these results had been seen, so the gain is no test. It grew the metal in just 2 of 12 more that had been set aside as poorer tests. It grew a conducting nitride in 2 of 10 that did, and only from 450 °C. Of 28 that gave an oxide, another nitride or nothing, it wrongly grew the conductor in 11 (4 with that crowding), and nothing in 14. With O₂ or O₃ as the only co-reactant, all 12 processes of Co, Cu, Ni and W really gave oxides, but it gave the metal in 7. It was off by a mean 122 K (23% of the absolute temperature; +89 K with its sign) in 11 lowest reported temperatures of growth, most of all on the nitrides, against 79 K for guessing their median. In 11 temperatures of decomposition, many only bounds and none on Cu or Ni, it was off by 264 K (51%; +264 K), or 135 K (26%; +84 K) with graphite, against 66 K. Those figures count as 650 °C the 2 that didn't grow below that, and the 7 that didn't decompose (1 with graphite)."], "members": [{"member": "Ir(100)", "note": "None up to 923 K in RPBE. Perhaps lower in rev-vdW-DF2, r²SCAN+rVV10 and optB88-vdW. The precursor's carbon has no sink in the model's main runs, so any that stays shuts the face, and limits the growth by assumption. A lack of deposition by the precursor alone, or a window's upper end, is therefore no sign that it's stable. In the other limit, if its carbon can also become graphite with no barrier, which may be too easy, the precursor alone first goes on depositing at 325 °C in rev-vdW-DF2. Only bare C atoms and chains become graphite, so any other fragments can jam the face, and delay that by over 100 K.", "rev-vdW-DF2": 323.0, "r²SCAN+rVV10": 323.0, "optB88-vdW": 323.0}, {"member": "Ir(111)", "note": "None up to 923 K in RPBE. Perhaps lower in rev-vdW-DF2, r²SCAN+rVV10 and optB88-vdW. The precursor's carbon has no sink in the model's main runs, so any that stays shuts the face, and limits the growth by assumption. A lack of deposition by the precursor alone, or a window's upper end, is therefore no sign that it's stable. In the other limit, if its carbon can also become graphite with no barrier, which may be too easy, the precursor alone first goes on depositing at 350 °C in rev-vdW-DF2. Only bare C atoms and chains become graphite, so any other fragments can jam the face, and delay that by over 100 K.", "rev-vdW-DF2": 323.0, "r²SCAN+rVV10": 323.0, "optB88-vdW": 323.0}, {"member": "Ir(211)", "note": "Perhaps lower in rev-vdW-DF2, r²SCAN+rVV10, optB88-vdW and RPBE. In the model all sites are alike, and each fragment and top has the best place that was found, so on this face every site can act as the step's edge, and the terraces have no paths of their own. As the precursor lands, a ligand already lets go of much of its hold on the metal, so its binding includes that, and its first barriers aren't those of the whole molecule. Whether a search finds such a form is partly chance, and can make similar precursors' binding differ by over 2 eV. The precursor's carbon has no sink in the model's main runs, so any that stays shuts the face, and limits the growth by assumption. A lack of deposition by the precursor alone, or a window's upper end, is therefore no sign that it's stable. In the other limit, if its carbon can also become graphite with no barrier, which may be too easy, the precursor alone first goes on depositing at 375 °C in rev-vdW-DF2. Only bare C atoms and chains become graphite, so any other fragments can jam the face, and delay that by over 100 K.", "rev-vdW-DF2": 323.0, "r²SCAN+rVV10": 323.0, "optB88-vdW": 323.0, "RPBE": 323.0}], "agreement": {"margin": 25.0, "all methods but RPBE": {"on_each_member's_sign": {"agree": 3, "disagree": 0}, "on_each_pair's_order": {"agree": 0, "disagree": 0, "too_close_to_tell": 3}}, "all methods": {"on_each_member's_sign": {"agree": 3, "disagree": 0}, "on_each_pair's_order": {"agree": 0, "disagree": 0, "too_close_to_tell": 3}}, "r²SCAN+rVV10 against rev-vdW-DF2": {"on_each_member's_sign": {"agree": 3, "disagree": 0}, "on_each_pair's_order": {"agree": 0, "disagree": 0, "too_close_to_tell": 3}, "mean_difference": 0.0, "mean_absolute_difference_as_percent_of_the_mean_size": 0.0, "mean_absolute_difference_in_changes_between_members_as_percent_of_their_mean_size": null}, "optB88-vdW against rev-vdW-DF2": {"on_each_member's_sign": {"agree": 3, "disagree": 0}, "on_each_pair's_order": {"agree": 0, "disagree": 0, "too_close_to_tell": 3}, "mean_difference": 0.0, "mean_absolute_difference_as_percent_of_the_mean_size": 0.0, "mean_absolute_difference_in_changes_between_members_as_percent_of_their_mean_size": null}}}, {"quantity": "the lowest temperature at which the precursor by itself goes on depositing if its carbon can also become graphite with no barrier, in K", "methods_and_checks": ["Our own mean-field simulations of thermal ALD on one face of the film, every 25 °C from 50 to 650 °C, with rate constants from plane-wave DFT: rev-vdW-DF2's structures and vibrations, and each functional's single points. Doses are 10 Pa of the precursor for 2 s and 100 Pa of each co-reactant for 10 s. optB88-vdW is close kin to rev-vdW-DF2, and RPBE has no dispersion, which can give a molecule a false barrier to landing. The model has only the film's own surface and buries free carbon only where a quantity says so, so it can miss the decomposition that ends a real window. It assumes that by-products never return, so that an uphill cycle can run, that a dose of Si or B limits itself, and that just one layer of a compound film can react in a cycle, and mixes freely. It also assumes that H and a co-reactant's own species don't crowd the precursor's, though in DFT's layers they do. Many windows rest on that, so a note gives rev-vdW-DF2's value with shared crowding where it differs. Each cycle has its own list of steps, whose choice can change a carbon-bearing precursor's growth hundreds of times, and decide whether there is any. A full layer can jam, since a step's products need their whole size in it, which can give a false lack of growth. Growth can be very sensitive to those sizes: making one residue 7% smaller cut one cycle's a hundredfold, and giving fragments that differ only in H their own sizes, in place of one, moved some onsets by over 200 K, in several functionals alike. Growth counts as the film's where it's near its composition, the precursor doesn't go on depositing with its residues, and no one foreign solid stays favoured, with over one atom a nm² of its foreign elements on the face, through all the doses (in unlimited growth, the precursor's) of the last cycle, or of most of the last ones where they swing. One usually is after some dose, so a real film may be impure. Growth doesn't count as self-limited where a longer dose of the precursor, or of a co-reactant with Al or Zn, was found to raise the deposit steeply, to several layers. All four functionals put every checked deposition from a halide, a carbonyl or RuO4 too far uphill, by about half of its enthalpy's mean size, so a lack of growth, or etching, may be false even where they agree. This model missed our pass mark against published processes (70% of each outcome right, and temperatures within 50 K, better than guessing their median and 75% in order). So did an earlier version, whose cases guided its changes. It ran at its own doses, on flat faces, and is fitted to no case, but wasn't built blind to any. Growth counted, self-limited or not, at any temperature that the paper tried, unless one foreign solid stayed favoured. The figures are rev-vdW-DF2's. Its new cases are too few for a pass. Of 6 processes that grew the metal, it grew it in 3, but all of those are just old cases with one more dose. In 6 that grew an oxide or a nitride, it grew no metal, but nothing else either. For 7 precursors, its temperatures of decomposition were a mean 219 K from the published ones (42% of the absolute temperature; +162 K with its sign), or 120 K (23%; +40 K) if their carbon can become graphite, against 85 K for guessing their median. Many of the published ones are only upper bounds, and one is disputed. On the old cases, which are no test of the changes, it grew the metal in 19 of the 24 that did (RPBE in 4, and rev-vdW-DF2 in 2 if every adsorbate crowds every other), and wrongly in 3 of the 11 that didn't. It was off by 78 K (16%; +58 K) in 18 lowest reported temperatures of growth, against 47 K for guessing, and by 267 K (50%; +255 K) in 8 of decomposition, or 126 K (24%; +37 K) with graphite, against 86 K. Temperatures outside 50 to 650 °C count as those ends, and without graphite 9 of the 15 precursors didn't decompose below 650 °C. Most of the processes that grew the metal burn the ligands of Ru, Rh or Ir, and none confirms the model's growth from a chloride, or of a silicide or an aluminide. The model also missed our pass mark on published processes for Co, Cu, Ni, Pt, W and four nitrides, with no silicide or aluminide among them. They were listed beforehand, but the model was then changed after runs on closely related cycles, and a few weren't calculated. In rev-vdW-DF2 it grew the metal in 13 of 15 that did (7 if every adsorbate crowds every other, and 4 in RPBE), though two of those were only a Cu precursor's own decomposition. The count stayed at 13 until more of nitrogen's steps were added, which made it 14, but that came after these results had been seen, so the gain is no test. It grew the metal in just 2 of 12 more that had been set aside as poorer tests. It grew a conducting nitride in 2 of 10 that did, and only from 450 °C. Of 28 that gave an oxide, another nitride or nothing, it wrongly grew the conductor in 11 (4 with that crowding), and nothing in 14. With O₂ or O₃ as the only co-reactant, all 12 processes of Co, Cu, Ni and W really gave oxides, but it gave the metal in 7. It was off by a mean 122 K (23% of the absolute temperature; +89 K with its sign) in 11 lowest reported temperatures of growth, most of all on the nitrides, against 79 K for guessing their median. In 11 temperatures of decomposition, many only bounds and none on Cu or Ni, it was off by 264 K (51%; +264 K), or 135 K (26%; +84 K) with graphite, against 66 K. Those figures count as 650 °C the 2 that didn't grow below that, and the 7 that didn't decompose (1 with graphite)."], "members": [{"member": "Ir(100)", "note": "No temperature can be given in RPBE. With shared crowding, 573 K. The precursor's carbon has no sink in the model's main runs, so any that stays shuts the face, and limits the growth by assumption. A lack of deposition by the precursor alone, or a window's upper end, is therefore no sign that it's stable. In the other limit, if its carbon can also become graphite with no barrier, which may be too easy, the precursor alone first goes on depositing at 325 °C in rev-vdW-DF2. Only bare C atoms and chains become graphite, so any other fragments can jam the face, and delay that by over 100 K.", "rev-vdW-DF2": 598.0, "r²SCAN+rVV10": 623.0, "optB88-vdW": 598.0}, {"member": "Ir(111)", "note": "No temperature can be given in RPBE. The precursor's carbon has no sink in the model's main runs, so any that stays shuts the face, and limits the growth by assumption. A lack of deposition by the precursor alone, or a window's upper end, is therefore no sign that it's stable. In the other limit, if its carbon can also become graphite with no barrier, which may be too easy, the precursor alone first goes on depositing at 350 °C in rev-vdW-DF2. Only bare C atoms and chains become graphite, so any other fragments can jam the face, and delay that by over 100 K.", "rev-vdW-DF2": 623.0, "r²SCAN+rVV10": 698.0, "optB88-vdW": 623.0}, {"member": "Ir(211)", "note": "In the model all sites are alike, and each fragment and top has the best place that was found, so on this face every site can act as the step's edge, and the terraces have no paths of their own. As the precursor lands, a ligand already lets go of much of its hold on the metal, so its binding includes that, and its first barriers aren't those of the whole molecule. Whether a search finds such a form is partly chance, and can make similar precursors' binding differ by over 2 eV. The precursor's carbon has no sink in the model's main runs, so any that stays shuts the face, and limits the growth by assumption. A lack of deposition by the precursor alone, or a window's upper end, is therefore no sign that it's stable. In the other limit, if its carbon can also become graphite with no barrier, which may be too easy, the precursor alone first goes on depositing at 375 °C in rev-vdW-DF2. Only bare C atoms and chains become graphite, so any other fragments can jam the face, and delay that by over 100 K.", "rev-vdW-DF2": 648.0, "r²SCAN+rVV10": 673.0, "optB88-vdW": 673.0, "RPBE": 673.0}], "agreement": {"margin": 25.0, "all methods but RPBE": {"on_each_member's_sign": {"agree": 3, "disagree": 0}, "on_each_pair's_order": {"agree": 1, "disagree": 0, "too_close_to_tell": 2}}, "all methods": {"on_each_member's_sign": {"agree": 3, "disagree": 0}, "on_each_pair's_order": {"agree": 1, "disagree": 0, "too_close_to_tell": 2}}, "r²SCAN+rVV10 against rev-vdW-DF2": {"on_each_member's_sign": {"agree": 3, "disagree": 0}, "on_each_pair's_order": {"agree": 1, "disagree": 0, "too_close_to_tell": 2}, "mean_difference": 41.7, "mean_absolute_difference_as_percent_of_the_mean_size": 6.7, "mean_absolute_difference_in_changes_between_members_as_percent_of_their_mean_size": 100.0}, "optB88-vdW against rev-vdW-DF2": {"on_each_member's_sign": {"agree": 3, "disagree": 0}, "on_each_pair's_order": {"agree": 1, "disagree": 0, "too_close_to_tell": 2}, "mean_difference": 8.33, "mean_absolute_difference_as_percent_of_the_mean_size": 1.3, "mean_absolute_difference_in_changes_between_members_as_percent_of_their_mean_size": 50.0}}}, {"quantity": "the width of the film's window of self-limited growth up to 400 °C, in K (25 for each temperature in it)", "methods_and_checks": ["Our own mean-field simulations of thermal ALD on one face of the film, every 25 °C from 50 to 650 °C, with rate constants from plane-wave DFT: rev-vdW-DF2's structures and vibrations, and each functional's single points. Doses are 10 Pa of the precursor for 2 s and 100 Pa of each co-reactant for 10 s. optB88-vdW is close kin to rev-vdW-DF2, and RPBE has no dispersion, which can give a molecule a false barrier to landing. The model has only the film's own surface and buries free carbon only where a quantity says so, so it can miss the decomposition that ends a real window. It assumes that by-products never return, so that an uphill cycle can run, that a dose of Si or B limits itself, and that just one layer of a compound film can react in a cycle, and mixes freely. It also assumes that H and a co-reactant's own species don't crowd the precursor's, though in DFT's layers they do. Many windows rest on that, so a note gives rev-vdW-DF2's value with shared crowding where it differs. Each cycle has its own list of steps, whose choice can change a carbon-bearing precursor's growth hundreds of times, and decide whether there is any. A full layer can jam, since a step's products need their whole size in it, which can give a false lack of growth. Growth can be very sensitive to those sizes: making one residue 7% smaller cut one cycle's a hundredfold, and giving fragments that differ only in H their own sizes, in place of one, moved some onsets by over 200 K, in several functionals alike. Growth counts as the film's where it's near its composition, the precursor doesn't go on depositing with its residues, and no one foreign solid stays favoured, with over one atom a nm² of its foreign elements on the face, through all the doses (in unlimited growth, the precursor's) of the last cycle, or of most of the last ones where they swing. One usually is after some dose, so a real film may be impure. Growth doesn't count as self-limited where a longer dose of the precursor, or of a co-reactant with Al or Zn, was found to raise the deposit steeply, to several layers. All four functionals put every checked deposition from a halide, a carbonyl or RuO4 too far uphill, by about half of its enthalpy's mean size, so a lack of growth, or etching, may be false even where they agree. This model missed our pass mark against published processes (70% of each outcome right, and temperatures within 50 K, better than guessing their median and 75% in order). So did an earlier version, whose cases guided its changes. It ran at its own doses, on flat faces, and is fitted to no case, but wasn't built blind to any. Growth counted, self-limited or not, at any temperature that the paper tried, unless one foreign solid stayed favoured. The figures are rev-vdW-DF2's. Its new cases are too few for a pass. Of 6 processes that grew the metal, it grew it in 3, but all of those are just old cases with one more dose. In 6 that grew an oxide or a nitride, it grew no metal, but nothing else either. For 7 precursors, its temperatures of decomposition were a mean 219 K from the published ones (42% of the absolute temperature; +162 K with its sign), or 120 K (23%; +40 K) if their carbon can become graphite, against 85 K for guessing their median. Many of the published ones are only upper bounds, and one is disputed. On the old cases, which are no test of the changes, it grew the metal in 19 of the 24 that did (RPBE in 4, and rev-vdW-DF2 in 2 if every adsorbate crowds every other), and wrongly in 3 of the 11 that didn't. It was off by 78 K (16%; +58 K) in 18 lowest reported temperatures of growth, against 47 K for guessing, and by 267 K (50%; +255 K) in 8 of decomposition, or 126 K (24%; +37 K) with graphite, against 86 K. Temperatures outside 50 to 650 °C count as those ends, and without graphite 9 of the 15 precursors didn't decompose below 650 °C. Most of the processes that grew the metal burn the ligands of Ru, Rh or Ir, and none confirms the model's growth from a chloride, or of a silicide or an aluminide. The model also missed our pass mark on published processes for Co, Cu, Ni, Pt, W and four nitrides, with no silicide or aluminide among them. They were listed beforehand, but the model was then changed after runs on closely related cycles, and a few weren't calculated. In rev-vdW-DF2 it grew the metal in 13 of 15 that did (7 if every adsorbate crowds every other, and 4 in RPBE), though two of those were only a Cu precursor's own decomposition. The count stayed at 13 until more of nitrogen's steps were added, which made it 14, but that came after these results had been seen, so the gain is no test. It grew the metal in just 2 of 12 more that had been set aside as poorer tests. It grew a conducting nitride in 2 of 10 that did, and only from 450 °C. Of 28 that gave an oxide, another nitride or nothing, it wrongly grew the conductor in 11 (4 with that crowding), and nothing in 14. With O₂ or O₃ as the only co-reactant, all 12 processes of Co, Cu, Ni and W really gave oxides, but it gave the metal in 7. It was off by a mean 122 K (23% of the absolute temperature; +89 K with its sign) in 11 lowest reported temperatures of growth, most of all on the nitrides, against 79 K for guessing their median. In 11 temperatures of decomposition, many only bounds and none on Cu or Ni, it was off by 264 K (51%; +264 K), or 135 K (26%; +84 K) with graphite, against 66 K. Those figures count as 650 °C the 2 that didn't grow below that, and the 7 that didn't decompose (1 with graphite)."], "members": [{"member": "Ir(100)", "note": "With shared crowding, 125 K. The precursor's own deposition leaves 125 K of rev-vdW-DF2's window if its carbon can also become graphite with no barrier. At 275 °C rev-vdW-DF2 favours solid C after Ir(EtCp)(cod), by 0.84 eV an atom; and IrO2 after O2, by 0.44 eV an atom. The model keeps such atoms on top, for another dose to remove, so a real film may be less pure, or that solid. The precursor's carbon has no sink in the model's main runs, so any that stays shuts the face, and limits the growth by assumption. A lack of deposition by the precursor alone, or a window's upper end, is therefore no sign that it's stable. In the other limit, if its carbon can also become graphite with no barrier, which may be too easy, the precursor alone first goes on depositing at 325 °C in rev-vdW-DF2. Only bare C atoms and chains become graphite, so any other fragments can jam the face, and delay that by over 100 K. IrO2 or IrO3 leaves as fast as its vapour pressure in the model allows at 325 to 650 °C in rev-vdW-DF2; 500 to 650 °C in r²SCAN+rVV10; 350 to 650 °C in optB88-vdW. That rate is an upper bound, and the pressure can be several powers of ten off, so any etching, onset or end of growth there is unsure. Up to 400 °C the film is etched as IrO3 in only some functionals (375 to 400 °C in rev-vdW-DF2; 400 °C in optB88-vdW; 50 to 400 °C in RPBE), so that may be their error. At 50 °C that gas's vapour pressure is about 1e-21 Pa in rev-vdW-DF2, 1e-30 Pa in r²SCAN+rVV10, 1e-22 Pa in optB88-vdW and 1e2 Pa in RPBE.", "rev-vdW-DF2": 175.0, "r²SCAN+rVV10": 175.0, "optB88-vdW": 175.0, "RPBE": 0.0}, {"member": "Ir(111)", "note": "With shared crowding, 0 K. The precursor's own deposition leaves 50 K of rev-vdW-DF2's window if its carbon can also become graphite with no barrier. At 325 °C rev-vdW-DF2 favours solid C after Ir(EtCp)(cod), by 0.68 eV an atom; and IrO2 after O2, by 0.39 eV an atom. The model keeps such atoms on top, for another dose to remove, so a real film may be less pure, or that solid. The precursor's carbon has no sink in the model's main runs, so any that stays shuts the face, and limits the growth by assumption. A lack of deposition by the precursor alone, or a window's upper end, is therefore no sign that it's stable. In the other limit, if its carbon can also become graphite with no barrier, which may be too easy, the precursor alone first goes on depositing at 350 °C in rev-vdW-DF2. Only bare C atoms and chains become graphite, so any other fragments can jam the face, and delay that by over 100 K. IrO2 or IrO3 leaves as fast as its vapour pressure in the model allows at 325 to 650 °C in rev-vdW-DF2; 500 to 650 °C in r²SCAN+rVV10; 350 to 650 °C in optB88-vdW. That rate is an upper bound, and the pressure can be several powers of ten off, so any etching, onset or end of growth there is unsure. At 275 °C in rev-vdW-DF2 the cycles don't settle, but swing, and their mean is given. Such swings need the model's uniform layer, and may not be real. Up to 400 °C the film is etched as IrO3 in only some functionals (375 to 400 °C in rev-vdW-DF2; 400 °C in optB88-vdW; 50 to 400 °C in RPBE), so that may be their error. At 50 °C that gas's vapour pressure is about 1e-21 Pa in rev-vdW-DF2, 1e-30 Pa in r²SCAN+rVV10, 1e-22 Pa in optB88-vdW and 1e2 Pa in RPBE.", "rev-vdW-DF2": 75.0, "r²SCAN+rVV10": 100.0, "optB88-vdW": 100.0, "RPBE": 0.0}, {"member": "Ir(211)", "note": "With shared crowding, 0 K. At 350 °C rev-vdW-DF2 favours solid C after Ir(EtCp)(cod), by 0.72 eV an atom; and IrO2 after O2, by 0.38 eV an atom. The model keeps such atoms on top, for another dose to remove, so a real film may be less pure, or that solid. In the model all sites are alike, and each fragment and top has the best place that was found, so on this face every site can act as the step's edge, and the terraces have no paths of their own. As the precursor lands, a ligand already lets go of much of its hold on the metal, so its binding includes that, and its first barriers aren't those of the whole molecule. Whether a search finds such a form is partly chance, and can make similar precursors' binding differ by over 2 eV. The precursor's carbon has no sink in the model's main runs, so any that stays shuts the face, and limits the growth by assumption. A lack of deposition by the precursor alone, or a window's upper end, is therefore no sign that it's stable. In the other limit, if its carbon can also become graphite with no barrier, which may be too easy, the precursor alone first goes on depositing at 375 °C in rev-vdW-DF2. Only bare C atoms and chains become graphite, so any other fragments can jam the face, and delay that by over 100 K. IrO2 or IrO3 leaves as fast as its vapour pressure in the model allows at 325 to 650 °C in rev-vdW-DF2; 500 to 650 °C in r²SCAN+rVV10; 325 to 650 °C in optB88-vdW. That rate is an upper bound, and the pressure can be several powers of ten off, so any etching, onset or end of growth there is unsure. At 325 °C in r²SCAN+rVV10; 350 °C in optB88-vdW the cycles don't settle, but swing, and their mean is given. Such swings need the model's uniform layer, and may not be real. Up to 400 °C the film is etched as IrO3 in only some functionals (375 to 400 °C in rev-vdW-DF2; 400 °C in optB88-vdW; 100 to 400 °C in RPBE), so that may be their error. At 100 °C that gas's vapour pressure is about 1e-16 Pa in rev-vdW-DF2, 1e-25 Pa in r²SCAN+rVV10, 1e-17 Pa in optB88-vdW and 1e3 Pa in RPBE.", "rev-vdW-DF2": 50.0, "r²SCAN+rVV10": 75.0, "optB88-vdW": 50.0, "RPBE": 0.0}], "agreement": {"margin": 25.0, "all methods but RPBE": {"on_each_member's_sign": {"agree": 3, "disagree": 0}, "on_each_pair's_order": {"agree": 2, "disagree": 0, "too_close_to_tell": 1}}, "all methods": {"on_each_member's_sign": {"agree": 0, "disagree": 0, "too_close_to_tell": 3}, "on_each_pair's_order": {"agree": 0, "disagree": 0, "too_close_to_tell": 3}}, "r²SCAN+rVV10 against rev-vdW-DF2": {"on_each_member's_sign": {"agree": 3, "disagree": 0}, "on_each_pair's_order": {"agree": 2, "disagree": 0, "too_close_to_tell": 1}, "mean_difference": 16.7, "mean_absolute_difference_as_percent_of_the_mean_size": 16.7, "mean_absolute_difference_in_changes_between_members_as_percent_of_their_mean_size": 20.0}, "optB88-vdW against rev-vdW-DF2": {"on_each_member's_sign": {"agree": 3, "disagree": 0}, "on_each_pair's_order": {"agree": 2, "disagree": 0, "too_close_to_tell": 1}, "mean_difference": 8.33, "mean_absolute_difference_as_percent_of_the_mean_size": 8.3, "mean_absolute_difference_in_changes_between_members_as_percent_of_their_mean_size": 20.0}, "RPBE against rev-vdW-DF2": {"on_each_member's_sign": {"agree": 0, "disagree": 0, "too_close_to_tell": 3}, "on_each_pair's_order": {"agree": 0, "disagree": 0, "too_close_to_tell": 3}, "mean_difference": -100.0, "mean_absolute_difference_as_percent_of_the_mean_size": 100.0, "mean_absolute_difference_in_changes_between_members_as_percent_of_their_mean_size": 100.0}}}]}